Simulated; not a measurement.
{"film": "amorphous In–Ga–Zn oxide (In:Ga:Zn = 1:1:2)", "defect": "an oxygen vacancy", "series": "Oxygen vacancies in amorphous In–Ga–Zn oxide (In:Ga:Zn = 1:1:2), from site to site", "method": "Plane-wave PAW DFT in our DFT code, at the one k-point (¼, ¼, ¼) and at the film's own fixed lattice. r²SCAN found the structures, with the middle of a smooth cutoff at 330 eV in the searches and then at 540 eV. HSE06, DD-PBE0 and HISS are single points at those structures, at 510 eV. DD-PBE0 has 1/ε∞ = 0.28 of exact exchange, by the film's calculated ε∞, and HISS is a double range-separated hybrid. An even number of electrons was relaxed without spin, and then tested for a lower magnetic state in r²SCAN, but in the hybrids only at saddles with a narrow gap. \"HSE06, relaxed\" is no single point, but has each structure converged again in HSE06. At each charge DFT relaxed starting structures about the site, and for a full shell that stayed there a learned potential proposed more. The lowest form at the site was taken, which needn't be the lowest in the cell. Where hops were searched, it then settled, step by step, into any lower minimum that it reaches with its electrons kept, either over less than 0.2 eV or, if that minimum is no hop away, by a way no higher than its lowest hop. Values are for the settled form unless they say otherwise. A vacancy lies at that O site of the perfect film which is left over when all O are matched to those by the least movement, so it can move while trapped electrons stay on some of the same metals. An ionised one often settles at another site, and its main level then includes that move. Annealing, which wasn't done, would let an ionised one find lower sites and the glass close up further about it, and so raise its levels. A hop moves an O or H by over 1.5 Å to another site, or changes what an H is bonded to. It keeps any trapped electrons at every minimum and saddle on its way, and in r²SCAN has a barrier back of at least 0.15 eV. Its barrier is r²SCAN's highest saddle over the start, with no zero-point energy or correction for images. Where it has several, those within 0.1 eV of that one were tested too, and some lower ones, as where its prefactor is large. Its rate adds the waiting time over any of them that lengthens the wait by a quarter or more in some method. An untested one may still be the slowest. A rate is along that one way, and counts no time in any minimum but the start. A hop's end may fall further. A single hop may be undone, so these aren't the activation energies of diffusion. Climbing-image nudged elastic bands (NEBs) ran towards the likeliest neighbouring minima. A saddle was sought at each hump, and any that converged was relaxed down both sides, until saddles, or NEBs with no hump, joined the two ends, or a few rounds had run. The lowest hops found are given, with each sort of end in turn. Rates are from harmonic transition-state theory with quantum modes and no thermal expansion, times Skodje and Truhlar's tunnelling factor for a parabolic barrier. A prefactor is one saddle's rate divided by exp(−barrier/kT), so it includes the zero-point energy, which the barrier leaves out. Every method's rate has r²SCAN's prefactor, in which any other mode within 15 cm⁻¹ of zero counts as 15. The modes are the whole cell's, at the lower cutoff. Structures and charges are r²SCAN's. In, Ga and Zn count as bonded to O within 2.65, 2.35 and 2.5 Å, and to H within 2.45, 2.2 and 2.25. A bond to O is broken or made if it passes that by 0.15 Å on both sides. Coordinates are in Å from the O, the vacant site, the H or the middle of two H.", "film's_making": "The film is modelled by 8 cubic, periodic and stoichiometric cells of 162 atoms, with no surface and no hydrogen of their own. A learned potential cooled each from a melt, at 30 K/ps from 1,900 to 700 K, at no pressure. Most compositions were cooled more slowly, but those like this one then tend to crystallise. r²SCAN relaxed the cells to zero pressure, though a cube keeps a shear stress of about 1 GPa, and aged them: it put a vacancy (neutral, and +2) or a proton at each O, or a hydride beside each metal atom, relaxed, undid that and relaxed again, and kept any form that was over 0.04 eV lower with no O–O or metal–metal bond. A wider search can still find lower ones. A sputtered or ALD film isn't made so, and its structure may differ.", "known_errors": "At 34 sites r²SCAN's search was repeated with twice the effort and another seed. Of their 50 lowest barriers, 37 stayed within 0.05 eV. The rest moved by a median of 24%, and three several-fold, mostly as the defect began in another form. At the full cutoff and with opposite finite differences, 12 hops' r²SCAN prefactors moved by 0.08 of a decade (root mean square; 20%), but the harmonic approximation itself wasn't tested. Converged again in cells eight times as large, in r²SCAN at the lower cutoff, 61 barriers moved by 0.10 eV (root mean square; 12% of their mean), and most where the defect rearranges the film widely. Nine more had saddles whose filled level lay over r²SCAN's conduction edge or within 0.3 eV of it, and at least four of those ionised. Even with their electrons kept at the defect, the nine fell by 25% on average (17% in HSE06 at those structures), and two by over 75%. At the same structures, 31 r²SCAN barriers differed in VASP by 0.05 eV (root mean square; 6%). Against the RPA at the same structures, 36 barriers of defects with H were on average 12% lower in r²SCAN, and 7 to 8% in HSE06 and DD-PBE0, while HISS's scattered by 12%. For 24 of bare vacancies, the root mean square difference was 5% in HSE06 and DD-PBE0, 10% in r²SCAN and 14% in HISS. ", "lab_check": "We found no measured barrier or rate that is known to be this defect's, so these values are unchecked. Models of films' anneals and transistors' drift that were built on like calculations have missed their tests against measurements.", "cell": {"atoms": "In18 Ga18 Zn36 O90", "side_Å": 12.73, "film's_density_g/cm³": 5.67}, "site": "cell 4, site 136 (InGaZn2), an O that was chosen at random, apart from its cell's others", "charges": [{"charge": "+2", "start": {"vacant_O_site_in_the_perfect_film": {"its_metals_(and_how_many_O_each_has)": "Ga at 1.90 Å (4 O), Zn at 2.08 Å (4 O), In at 2.09 Å (4 O), Zn at 2.25 Å (5 O)", "Bader_charge_e": -1.3, "electron's_potential_energy_over_the_mean_at_O_eV": -0.74}}, "search": "12 relaxations at neighbouring places, 41 NEBs and 52 saddles", "hops": [{"hop": "the vacancy moves", "saddles_on_the_way": 3, "film's_change": {"furthest_move": "O by 1.66 Å", "move_over_0.5_Å": "2 O and 2 Zn", "bonds_broken": "1 In–O and 1 Zn–O", "bonds_made": "2 Zn–O"}, "saddle": {"its_unstable_mode_moves_most": "Zn", "moving_O's_metals": "Ga at 1.81 Å (4 O), Zn at 1.84 Å (4 O), Zn at 2.28 Å (5 O), Zn at 2.44 Å (3 O)", "atoms_within_3.5_Å_of_the_moving_O_xyz": "O 0.00 0.00 0.00; Ga 0.44 1.10 1.38; Zn -1.57 -0.96 0.11; Zn 0.72 0.18 -2.16; Zn 1.14 -2.16 0.04; O 2.04 -1.08 -1.08; O 2.18 1.54 1.06; O -1.51 -2.46 -1.29; O -0.75 2.35 1.99; O -3.25 -0.19 -0.54; O 0.82 0.40 3.19; In 3.38 0.49 -0.48; O 0.09 2.06 -2.79", "imaginary_wavenumber_cm⁻¹": 84}, "end": {"metals_about_the_emptied_site": "InGaZn2"}, "end_over_the_start_eV": {"r²SCAN": 0.42, "HSE06": 0.38, "DD-PBE0": 0.37, "HISS": 0.34, "HSE06, relaxed": 0.37}, "barrier_eV": {"r²SCAN": 0.62, "HSE06": 0.58, "DD-PBE0": 0.58, "HISS": 0.56, "HSE06, relaxed": 0.59}, "barrier's_range_across_methods": {"eV": 0.06, "percent_of_their_mean": 10}, "zero-point_change_eV": -0.01, "other_saddles_that_slow_it": [{"over_r²SCAN's_highest_eV": {"r²SCAN": -0.08, "HSE06": -0.05, "DD-PBE0": -0.04, "HISS": -0.01}, "imaginary_wavenumber_cm⁻¹": 78, "zero-point_change_eV": -0.02, "prefactor_THz": {"100 °C": 7.3, "250 °C": 7.2, "400 °C": 7.2}}], "rates": {"100 °C": {"prefactor_THz": 5.7, "log10_of_the_rate_per_second": {"r²SCAN": 4.3, "HSE06": 4.8, "DD-PBE0": 4.8, "HISS": 4.9, "HSE06, relaxed": 4.8}, "range_in_decades": 0.6}, "250 °C": {"prefactor_THz": 6.0, "log10_of_the_rate_per_second": {"r²SCAN": 6.7, "HSE06": 7.0, "DD-PBE0": 7.1, "HISS": 7.1, "HSE06, relaxed": 7.0}, "range_in_decades": 0.4}, "400 °C": {"prefactor_THz": 6.2, "log10_of_the_rate_per_second": {"r²SCAN": 8.0, "HSE06": 8.3, "DD-PBE0": 8.3, "HISS": 8.3, "HSE06, relaxed": 8.3}, "range_in_decades": 0.3}}, "notes": ["Its rates count the other saddle given too, while the barrier and the prefactor beside them are those of r²SCAN's highest alone. A height over it is from single points at both saddles, as the search left them, with spin tested only at a narrow gap. Relaxed HSE06 takes HSE06's."]}, {"hop": "the vacancy moves", "saddles_on_the_way": 3, "at_the_highest": "a rearrangement on the way", "film's_change": {"furthest_move": "O by 1.58 Å", "move_over_0.5_Å": "10 O and 1 Zn", "bonds_broken": "4 In–O, 1 Ga–O and 4 Zn–O", "bonds_made": "2 In–O, 1 Ga–O and 6 Zn–O"}, "saddle": {"its_unstable_mode_moves_most": "O", "moving_O's_metals": "Ga at 1.86 Å (4 O), Zn at 2.22 Å (5 O), In at 2.27 Å (6 O), Zn at 2.44 Å (5 O)", "atoms_within_3.5_Å_of_the_moving_O_xyz": "O 0.00 0.00 0.00; Ga -1.19 1.30 0.59; Zn 0.79 1.48 -1.45; In 1.51 -1.42 -0.92; Zn 2.10 0.91 0.82; O 2.49 0.52 -1.00; O -1.01 2.44 -0.84; Zn -2.36 -1.33 0.81; O 1.52 -2.10 1.31; O -2.88 0.49 0.57; O 1.38 0.65 2.60; In 0.32 -1.06 3.00; O -1.02 2.30 2.09; O -1.20 -2.28 2.09; O 0.78 -1.44 -2.96", "imaginary_wavenumber_cm⁻¹": 72}, "end": {"metals_about_the_emptied_site": "GaZn3"}, "end_over_the_start_eV": {"r²SCAN": 0.01, "HSE06": 0.07, "DD-PBE0": 0.11, "HISS": 0.31, "HSE06, relaxed": 0.06}, "barrier_eV": {"r²SCAN": 0.75, "HSE06": 0.78, "DD-PBE0": 0.8, "HISS": 0.91, "HSE06, relaxed": 0.8}, "barrier's_range_across_methods": {"eV": 0.16, "percent_of_their_mean": 20}, "zero-point_change_eV": -0.07, "rates": {"100 °C": {"prefactor_THz": 120.0, "log10_of_the_rate_per_second": {"r²SCAN": 3.9, "HSE06": 3.5, "DD-PBE0": 3.3, "HISS": 1.8, "HSE06, relaxed": 3.3}, "range_in_decades": 2.1}, "250 °C": {"prefactor_THz": 91.0, "log10_of_the_rate_per_second": {"r²SCAN": 6.7, "HSE06": 6.4, "DD-PBE0": 6.2, "HISS": 5.2, "HSE06, relaxed": 6.3}, "range_in_decades": 1.5}, "400 °C": {"prefactor_THz": 80.0, "log10_of_the_rate_per_second": {"r²SCAN": 8.3, "HSE06": 8.0, "DD-PBE0": 7.9, "HISS": 7.1, "HSE06, relaxed": 7.9}, "range_in_decades": 1.2}}}, {"hop": "the vacancy moves", "saddles_on_the_way": 6, "film's_change": {"furthest_move": "O by 2.68 Å", "move_over_0.5_Å": "8 O, 5 Zn, 1 In and 2 Ga", "bonds_broken": "2 In–O, 3 Ga–O and 4 Zn–O", "bonds_made": "4 In–O, 2 Ga–O and 6 Zn–O"}, "saddle": {"its_unstable_mode_moves_most": "Ga", "moving_O's_metals": "Zn at 1.83 Å (3 O), Ga at 1.86 Å (4 O), In at 2.30 Å (6 O)", "atoms_within_3.5_Å_of_the_moving_O_xyz": "O 0.00 0.00 0.00; Zn -0.56 -1.54 -0.80; Ga -0.02 1.55 -1.04; In 1.90 -0.89 0.95; O 0.74 -2.58 0.30; Ga -0.78 -0.11 2.62; O 0.71 2.69 0.20; O 1.00 0.19 2.65; O -1.68 2.09 -1.64; O 0.89 1.51 -2.62; O -1.14 -1.83 2.30; O 3.17 0.74 0.64", "imaginary_wavenumber_cm⁻¹": 96}, "end": {"metals_about_the_emptied_site": "InGaZn"}, "end_over_the_start_eV": {"r²SCAN": 0.26, "HSE06": 0.28, "DD-PBE0": 0.29, "HISS": 0.34}, "barrier_eV": {"r²SCAN": 0.9, "HSE06": 0.98, "DD-PBE0": 0.99, "HISS": 1.06, "HSE06, relaxed": 1.0}, "barrier's_range_across_methods": {"eV": 0.16, "percent_of_their_mean": 16}, "zero-point_change_eV": -0.01, "rates": {"100 °C": {"prefactor_THz": 5.2, "log10_of_the_rate_per_second": {"r²SCAN": 0.5, "HSE06": -0.6, "DD-PBE0": -0.7, "HISS": -1.6, "HSE06, relaxed": -0.8}, "range_in_decades": 2.2}, "250 °C": {"prefactor_THz": 5.1, "log10_of_the_rate_per_second": {"r²SCAN": 4.0, "HSE06": 3.2, "DD-PBE0": 3.1, "HISS": 2.5, "HSE06, relaxed": 3.1}, "range_in_decades": 1.5}, "400 °C": {"prefactor_THz": 5.0, "log10_of_the_rate_per_second": {"r²SCAN": 5.9, "HSE06": 5.3, "DD-PBE0": 5.3, "HISS": 4.7, "HSE06, relaxed": 5.2}, "range_in_decades": 1.2}}, "notes": ["At the end, relaxing in HSE06 led to another structure, with a move of 0.8 Å, so that has no value."]}]}, {"charge": "0", "start": {"vacant_O_site_in_the_perfect_film": {"its_metals_(and_how_many_O_each_has)": "Ga at 1.90 Å (4 O), Zn at 2.08 Å (4 O), In at 2.09 Å (4 O), Zn at 2.25 Å (5 O)", "Bader_charge_e": -1.3, "electron's_potential_energy_over_the_mean_at_O_eV": -0.74}, "trapped_electrons": {"of_the_highest_filled_level": "In with 3 O has 26% (and gains 0.88 e), Zn with 3 O has 13% (and gains 0.26 e)", "closest_of_those_metals": "In–Zn at 2.61 Å, against 3.16 in the perfect film"}}, "search": "13 relaxations at neighbouring places, 34 NEBs and 37 saddles", "ionising": "It can give electrons to the conduction band. In r²SCAN the lowest such way found has its top 1.67 eV over the start. That is only an upper bound, and has no rate, since the band lies well over its true edge at this k-point.", "hops": [{"hop": "the vacancy moves", "saddles_on_the_way": 2, "film's_change": {"furthest_move": "O by 2.75 Å", "move_over_0.5_Å": "3 O, 1 Zn, 1 Ga and 2 In", "bonds_broken": "4 In–O and 3 Zn–O", "bonds_made": "2 In–O and 5 Zn–O"}, "saddle": {"its_unstable_mode_moves_most": "O", "moving_O's_metals": "Ga at 1.83 Å (4 O), Zn at 1.88 Å (4 O), Zn at 2.14 Å (4 O), In at 2.60 Å (4 O)", "atoms_within_3.5_Å_of_the_moving_O_xyz": "O 0.00 0.00 0.00; Ga 0.65 0.73 1.55; Zn -1.32 -1.31 0.28; Zn 0.97 -0.33 -1.88; In -0.62 1.92 -1.64; O 2.24 -1.55 -0.85; O 2.44 1.08 1.25; O -0.51 2.00 2.16; O -3.11 -0.60 -0.42; O -1.29 -2.83 -1.07; O 2.50 0.89 -2.22", "imaginary_wavenumber_cm⁻¹": 92}, "end": {"trapped_electrons": {"of_the_highest_filled_level": "In with 3 O has 28% (and gains 0.88 e)"}, "metals_about_the_emptied_site": "In3Zn"}, "end_over_the_start_eV": {"r²SCAN": 0.15, "HSE06": 0.05, "DD-PBE0": 0.05, "HISS": 0.03, "HSE06, relaxed": 0.06}, "barrier_eV": {"r²SCAN": 1.21, "HSE06": 1.41, "DD-PBE0": 1.55, "HISS": 1.85, "HSE06, relaxed": 1.45}, "barrier's_range_across_methods": {"eV": 0.63, "percent_of_their_mean": 42}, "zero-point_change_eV": -0.06, "rates": {"100 °C": {"prefactor_THz": 60.0, "log10_of_the_rate_per_second": {"DD-PBE0": -7.2}}, "250 °C": {"prefactor_THz": 48.0, "log10_of_the_rate_per_second": {"DD-PBE0": -1.3}}, "400 °C": {"prefactor_THz": 43.0, "log10_of_the_rate_per_second": {"DD-PBE0": 2.0}}}, "notes": ["At the saddle, in r²SCAN, HSE06, HISS and relaxed HSE06, the highest filled level lies over the conduction edge or within 0.3 eV of it, so in a larger cell the band may take its electrons.", "At the saddle, the program warns of gap_may_close in relaxed HSE06."]}, {"hop": "the vacancy moves", "saddles_on_the_way": 2, "film's_change": {"furthest_move": "O by 2.87 Å", "move_over_0.5_Å": "3 O, 2 Zn, 1 Ga and 1 In", "bonds_broken": "3 In–O, 2 Ga–O and 3 Zn–O", "bonds_made": "3 In–O, 1 Ga–O and 4 Zn–O"}, "saddle": {"its_unstable_mode_moves_most": "O", "moving_O's_metals": "Ga at 1.92 Å (4 O), Zn at 1.95 Å (4 O), In at 2.10 Å (4 O)", "atoms_within_3.5_Å_of_the_moving_O_xyz": "O 0.00 0.00 0.00; Ga -1.79 0.64 -0.28; Zn 0.47 -1.71 0.82; In 0.86 1.58 -1.09; O -1.12 1.54 -1.82; O -2.41 1.79 1.07; O 1.98 -1.49 2.03; O 0.37 -3.16 -0.61; Ga 2.21 0.29 2.37; O -0.96 -2.62 1.78; O 0.99 1.58 2.75; O 0.92 3.26 0.16", "imaginary_wavenumber_cm⁻¹": 148}, "end": {"trapped_electrons": {"of_the_highest_filled_level": "Ga with 3 O has 29% (and gains 0.93 e), In with 5 O has 7% (and gains 0.20 e)", "closest_of_those_metals": "Ga–In at 2.82 Å, against 3.28 in the perfect film"}, "metals_about_the_emptied_site": "In2GaZn"}, "end_over_the_start_eV": {"r²SCAN": 0.7, "HSE06": 0.75, "DD-PBE0": 0.78, "HISS": 0.9, "HSE06, relaxed": 0.75}, "barrier_eV": {"r²SCAN": 2.0, "HSE06": 2.29, "DD-PBE0": 2.46, "HISS": 2.85, "HSE06, relaxed": 2.28}, "barrier's_range_across_methods": {"eV": 0.85, "percent_of_their_mean": 36}, "zero-point_change_eV": -0.09, "rates": {"100 °C": {"prefactor_THz": 620.0, "log10_of_the_rate_per_second": {"DD-PBE0": -18.5}}, "250 °C": {"prefactor_THz": 440.0, "log10_of_the_rate_per_second": {"DD-PBE0": -9.1}}, "400 °C": {"prefactor_THz": 380.0, "log10_of_the_rate_per_second": {"DD-PBE0": -3.9}}}, "notes": ["At the saddle, in r²SCAN, HSE06, HISS and relaxed HSE06, the highest filled level lies over the conduction edge or within 0.3 eV of it, so in a larger cell the band may take its electrons.", "At the saddle, in HISS, two electrons are unpaired, though the structure was found without spin.", "At the saddle, the program warns of gap_may_close in DD-PBE0."]}]}], "note_on_the_runs": "A run of rough relaxations has up to four, with the time of all and the steps of the longest.", "run_times": ["rough r²SCAN relaxations of a search, in our DFT code, 7 runs (161 atoms): 88 to 511 s each on 8 vCPUs (AMD EPYC).", "rough r²SCAN bands, with their saddles and descents, in our DFT code, 75 runs (161 atoms): 109 to 1,867 s each on 8 vCPUs (AMD EPYC, Intel Xeon).", "r²SCAN saddle search and single point, in our DFT code, 6 runs (161 atoms): 299 to 568 s each on 8 vCPUs (AMD EPYC).", "single points in HSE06, DD-PBE0, HISS, with the search for lower states, in our DFT code, 8 runs (161 atoms): 38 to 246 s each on one H200.", "HSE06 saddle search and single point, in our DFT code, 4 runs (161 atoms): 25 to 33 s each on one H200.", "r²SCAN relaxation and single point, in our DFT code, 5 runs (161 atoms): 185 to 295 s each on 8 vCPUs (AMD EPYC).", "HSE06 relaxation and single point, in our DFT code, 4 runs (161 atoms): 21 to 28 s each on one H200.", "the whole cell's rough r²SCAN force constants, by finite differences, in our DFT code, 6 runs (161 atoms): 150 to 189 s each on one H200.", "single points in HSE06, DD-PBE0, HISS, with the search for lower states, in our DFT code, 2 runs (161 atoms): 41 to 129 s each on one H100.", "HSE06 saddle search and single point, in our DFT code (161 atoms): 30 s on one H100.", "HSE06 relaxation and single point, in our DFT code (161 atoms): 25 s on one H100.", "the whole cell's rough r²SCAN force constants, by finite differences, in our DFT code, 2 runs (161 atoms): 185 to 193 s each on one H100.", "single points in r²SCAN, HSE06, DD-PBE0, HISS, with the search for lower states, in our DFT code, 2 runs (161 atoms): 49 to 52 s each on one H100."]}